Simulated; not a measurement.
{"property": "nucleation of a metal on a surface: a small cluster, flat against heaped", "metal": "In", "atoms": 3, "substrate": "monolayer 1T-PtSe₂", "series": ["In clusters on monolayer 1T-PtSe₂, by the number of atoms", "Clusters of 3 atoms on monolayer 1T-PtSe₂, by the metal", "Clusters of 3 In atoms, by the substrate"], "slab": "It's one free-standing layer. Its cell has 48 atoms.", "method": "Plane-wave PAW DFT in our DFT code, with a dipole correction, a 2×2 k-mesh and 0.03 eV of Gaussian smearing, from which the energies are extrapolated to none. r²SCAN+rVV10 (cutoff 570 eV) chose the structures. PBEsol (420 eV) and rev-vdW-DF2 (420 eV) relaxed those again wherever they give a value, with no wider search. Each of these has its own lattice constant. In our DFT code each final energy had a search for lower electronic states with collinear spins, which doesn't try every magnetic order. There is no spin–orbit, zero-point or thermal term, and no vibrations were calculated. The free atom is in each method's lowest state, which needn't be the real atom's.", "search": "The learned potentials PET-MAD-S v1.6.0 and PET-OMat-S v1.0.0 (with D3) and a third one relaxed 370 random, grown and altered starts, and any that split or came within 4.3 Å of its periodic image was dropped. r²SCAN+rVV10 at 450 eV on a 1×1 k-mesh shifted off Γ began to relax 11 of their low structures, and went on with 6, of which 2 had the full settings. A potential also chose some of the relaxations' steps, but every structure here ends on DFT's own forces (at most 0.06 eV/Å, or 0.08 in the other relaxed methods).", "definitions": "A cluster is heaped if an atom sits on top of others, or stands over 1.2 Å above one and clearly further from the slab, so an upright one counts. Any other is called flat, and can be tilted, puckered or even three-dimensional. Either may be a saddle. One under which a bond of the slab has parted counts apart, as reacted. Reactions, alloying and defects weren't searched for. But for their difference, the energies are of the lower of flat and heaped, and a positive binding is a gain.", "known_errors": "This method missed our own marks against measurements. In r²SCAN+rVV10, dimers' binding on metals had a median error of 47% (0.09 eV; always guessing the measured median gives 34%), too strong in 6 of 14, with the right sign in 10 of 11 changes over 0.1 eV. Lone atoms' binding, nearly all on metals, had a median error of 26% (0.53 eV; always guessing the measured median gives 15%), too strong in 21 of 26, with the right sign in 48 of 62 changes over 0.1 eV. Whether the flat cluster of six is the lower gave the observed wetting in 50 of 59 pairs, and wrongly said 'wets' in 9 and 'does not wet' in 0, while guessing that metals alone are wetted gets 50. No nitride, silica or passivated face was among these. A search of twice the effort from another seed, on 25 random pairs of this sort, ended over 0.1 eV lower for 8 of 129 structures and as much higher for 1 (by at most 1.2 eV, or 11% of that one's binding against free atoms). It found 6 forms that the first hadn't, and missed 3. With a denser mesh (and a metal one layer thicker) or a wider sheet, the binding per atom of 12 clusters of four against free atoms moved by at most 0.09 eV (2%). Heaped less flat moved by at most 0.11 eV (10% of its mean size), but for one case whose new search missed the lowest heap, by 2.0 eV.", "doubts": ["Some of these results are doubtful; see the notes after them."], "energies_eV": {"binding per atom, against lone adatoms": {"r²SCAN+rVV10": 0.08, "PBEsol": 0.1, "rev-vdW-DF2": 0.03}, "binding of the last atom, against a lone adatom": {"r²SCAN+rVV10": 0.22, "PBEsol": 0.28, "rev-vdW-DF2": 0.13}, "binding per atom, against free atoms": {"r²SCAN+rVV10": 1.9, "PBEsol": 2.0, "rev-vdW-DF2": 1.85}}, "agreement_on_the_sign": {"binding per atom, against lone adatoms": "too close to tell, as a value is within 0.04 eV of zero"}, "forms_not_found": {"heaped": "Of the heaped structures that r²SCAN+rVV10 followed, 2 became flat."}, "structures_in_r²SCAN+rVV10": {"surface_cell_ang": [[14.74, 0.0], [7.37, 12.76]], "flat": {"shape": "planar", "raised_atoms": 0, "distances_between_neighbours_ang": [3.37, 3.37, 3.4], "each_atom's_nearest_in_the_slab_ang": ["Se 2.96, Se 2.97, Se 3.16", "Se 2.96, Se 2.97, Se 3.20", "Se 2.96, Se 2.97, Se 3.16"], "heights_over_the_clean_slab's_highest_atom_but_H_ang": [2.19, 2.2, 2.19], "largest_move_of_a_slab_atom_but_H_ang": 0.09, "bader_charge_e": 1.34, "atoms'_Hirshfeld_moments_muB": [0.0, 0.0, 0.0], "moment_of_the_cell_muB": 0.0, "work_function_eV": 3.98, "binding_within_the_cluster_lifted_off_and_frozen_eV": 2.78, "binding_of_that_frozen_cluster_to_the_slab_eV": 2.92, "distance_to_its_periodic_image_ang": 11.3, "atoms_from_its_middle_ang": ["In -1.69 0.98 0.00", "In 1.68 0.97 0.01", "In 0.01 -1.96 0.00"], "nearest_slab_atoms_ang": ["Se -1.86 -1.08 -2.12", "Se 0.01 2.17 -2.13", "Se 1.89 -1.08 -2.12", "Se -3.71 2.16 -2.14", "Se 0.02 -4.29 -2.14", "Se 3.73 2.15 -2.14"]}}, "lone_adatom": {"binding_against_the_free_atom_eV": {"r²SCAN+rVV10": 1.82, "PBEsol": 1.89, "rev-vdW-DF2": 1.82}, "in_r²SCAN+rVV10": {"each_atom's_nearest_in_the_slab_ang": ["Se 2.99, Se 2.99, Se 2.99"], "heights_over_the_clean_slab's_highest_atom_but_H_ang": [2.12], "largest_move_of_a_slab_atom_but_H_ang": 0.03, "bader_charge_e": 0.62, "atoms'_Hirshfeld_moments_muB": [0.0], "moment_of_the_cell_muB": 0.0, "work_function_eV": 4.11}}, "free_atom's_unpaired_electrons": {"r²SCAN+rVV10": 1.0, "PBEsol": 1.0, "rev-vdW-DF2": 1.0, "HSE06+D3(BJ)": 1.0, "r²SCAN+rVV10 in VASP": 1.0}, "clean_slab_in_r²SCAN+rVV10": {"band_edges_from_the_vacuum_on_a_3x3_mesh_through_Gamma_eV": [-5.95, -4.36]}, "other_runs": "Those of the lone adatom, the clean slab and the other references are in this pair's record of two atoms, and each smaller cluster's in its own.", "notes_on_the_results": {"doubts": ["The program questioned the state or energy of the lone adatom in HSE06+D3(BJ) (dispersion_reference_change) and the flat cluster of 2 in HSE06+D3(BJ) (excitonic_instability)."]}, "run_times": ["relaxations with a learned potential, and not DFT, 3 runs (51 atoms): 1 to 11 s each on one shared H100.", "search for a cluster's structures on the learned potential PET-MAD-S v1.6.0 (51 atoms): 238 s on 8 vCPUs (AMD EPYC).", "search for a cluster's structures on the learned potential PET-OMat-S v1.0.0 (51 atoms): 122 s on 8 vCPUs (Intel Xeon).", "r²SCAN+rVV10 points of a first look at a cluster, in our DFT code, 6 runs (51 atoms): 12 to 19 s each on one H100.", "r²SCAN+rVV10 points of a first look at a cluster (first steps chosen on PET-MAD-S v1.6.0, corrected to them), in our DFT code (51 atoms): 20 s on one H100.", "r²SCAN+rVV10 points of a first look at a cluster (first steps chosen on PET-OMat-S v1.0.0, corrected to them), in our DFT code, 4 runs (51 atoms): 17 to 32 s each on one H100.", "r²SCAN+rVV10 points that relax a cluster, in our DFT code, 3 runs (51 atoms): 13 to 16 s each on one H100.", "r²SCAN+rVV10 points that relax a cluster (first steps chosen on PET-OMat-S v1.0.0, corrected to them), in our DFT code, 3 runs (51 atoms): 17 to 52 s each on one H100.", "r²SCAN+rVV10 points that relax a cluster, with the search for lower states, in our DFT code (51 atoms): 61 s on one H100.", "r²SCAN+rVV10 points that relax a cluster, with the search for lower states (first steps chosen on PET-OMat-S v1.0.0, corrected to them), in our DFT code (51 atoms): 42 s on one H100.", "PBEsol points that relax a cluster, with the search for lower states (first steps chosen on PET-OMat-S v1.0.0, corrected to them), in our DFT code (51 atoms): 21 s on one H100.", "rev-vdW-DF2 points that relax a cluster, with the search for lower states (first steps chosen on PET-OMat-S v1.0.0, corrected to them), in our DFT code (51 atoms): 26 s on one H100.", "r²SCAN+rVV10 single points of a cluster lifted off its slab, with the search for lower states, in our DFT code (3 atoms): 16 s on one H100."]}